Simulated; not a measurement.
{"formula": "Y3CTe", "space_group": "Cmcm", "property": "plasma frequency and Fermi velocity", "method": {"name": "r²SCAN", "program": "The DFT code and BoltzTraP2 26.3.1", "known_error": "In our tests on 28 metals, its plasma frequencies missed the measured ones by 13% in the median and were mostly too high, most of all in the magnets Fe and FeSn, at 1.7 and 2.6 times the measured."}, "notes": ["BoltzTraP2 interpolated the bands from 572 irreducible k-points. The sums over the Fermi surface are at 300 K, without spin–orbit coupling. The plasma frequency is Drude's, unscreened. All electrons are taken to have one mean free path λ, which isn't calculated. Correlations that make electrons heavier are left out.", "These are the figures of the magnetic order that is given, and can change much with that order."], "caution": "The crystal's structure or ground state is in some doubt; see the notes after the results.", "structure": {"cell": {"a": 3.848, "b": 12.636, "c": 9.647}, "sites": [["Y", "4c", 0, 0.052, 0.25], ["Y", "8f", 0, 0.3775, 0.0471], ["C", "4a", 0, 0, 0], ["Te", "4c", 0, 0.7469, 0.25]], "relaxed_in": "r²SCAN", "starting_structure": "a guess, made by putting other elements into another crystal's structure, and relaxing or resizing it with learned potentials"}, "values": {"plasma_frequency_eV": 2.15, "rms_fermi_velocity_1e5_m_per_s": 3.05, "resistivity_times_mean_free_path_1e-16_ohm_m2": 33.9, "lowest_plasma_frequency_eV": 1.53, "highest_plasma_frequency_eV": 2.84, "resistivity_times_mean_free_path_along_best_axis_1e-16_ohm_m2": 19.8, "resistivity_times_mean_free_path_along_worst_axis_1e-16_ohm_m2": 64.3}, "ground_state": {"method": "r²SCAN", "program": "dft", "energy_above_hull_meV_per_atom": 0, "magnetic_order": "antiferromagnetic"}, "notes_on_the_results": {"notes": ["The plasma frequency is 2.84 eV along a, 1.85 along c and 1.53 along b, with a root mean square of 2.15. On their own k-mesh, these sums have 0.44 states per eV and atom at the Fermi level.", "The resistivity times λ is 19.8 × 10⁻¹⁶ Ω m² along a, 44.7 along c and 64.3 along b, with a harmonic mean of 33.9.", "The remaining notes are on the crystal's structure and ground state.", "Each spin is spread over several atoms or lies between them. The spin density's absolute value adds up to 0.76 μB per formula unit, and the moments within atomic spheres, without their signs, to 0.18. The state that counts as parallel spins has a net moment of 0.55 μB per formula unit. DFT often gives a metal weak moments that the real one lacks, so this one's may not be real.", "A further run with spin–orbit coupling ended with markedly other moments than the ground state's, which may or may not be the coupling's doing."]}, "run_times": {"this_property": ["r²SCAN single point with band energies (20 atoms, 216 k-points, bands at 40 k-points, spin-polarised): 4.9 min on 4 vCPUs (Intel Xeon).", "r²SCAN single point with band energies, 6 runs (20 atoms, 216 k-points, spin-polarised): from 1.7 min to 3.7 min (both of those: bands at 320 k-points) on 16 vCPUs (Intel Xeon), summing to 16 min.", "BoltzTraP2, band interpolation and Boltzmann transport, 4 runs (20 atoms, 20 bands): from 4 s (216 irreducible k-points) to 9 s (572 irreducible k-points) on 4 vCPUs (AMD EPYC), summing to 25 s.", "Together these used 4.5 vCPU-hours."]}}